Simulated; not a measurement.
{"series": "Substitutional Sc at the 1/2⟨110⟩ 60° dislocation in fcc elements", "what_changes": "the host", "about": "These values are gathered from the members' own records, and the series may have further members that aren't given here. A pair of members is compared in the methods that have both. The methods disagree on it if two put it in opposite orders, each by more than any stated margin, and it's otherwise too close to tell if one is within that margin. Signs are counted likewise. A percentage is null where the mean size is within the margin. Agreement between methods doesn't show that they're right.", "quantities": [{"quantity": "the binding energy at the best place found, in eV (positive for attraction)", "methods_and_checks": ["Plane-wave PAW DFT, on periodic arrays of dislocations 1 to 4 nm apart. PBEsol relaxed the structures, or RPBE those of Fe, Co and Ni, and the other methods are single points. This kind of calculation narrowly missed its check against measurements. r²SCAN gave 9 of 13 bindings within a factor of 1.5 (median error 18%), while H in Al, N in Fe, O in Ta and Ag in Al were 36 to 70% too weak. Differences between like cases had 13 of 16 signs right, but a median error of 53%, where 50% was allowed. That covers only the hosts Al, Fe, Ni, Cu, Ag, Ta and W."], "members": [{"member": "Cu", "RPBE": 0.4}, {"member": "Rh", "RPBE": 0.6}, {"member": "Ir", "PBEsol": 0.9}, {"member": "Pt", "r²SCAN": 0.15, "RPBE": 0.16}, {"member": "Au", "PBEsol": 0.04, "r²SCAN": 0.01, "RPBE": -0.01}]}]}